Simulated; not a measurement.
{"material": "amorphous As₂₇S₃₉.₄Se₃₃.₆", "family": "chalcogenide glasses", "design": {"Ge": 0, "As": 27, "Sb": 0, "Si": 0, "Ga": 0, "chalcogens": {"S": 54, "Se": 46}}, "nominal_atomic_percent": {"As": 27, "S": 39.42, "Se": 33.58}, "method": "One small cell of this glass, which a learned potential quenched from the melt. r²SCAN-D3 in the DFT code relaxed the atoms without spin, in a cell whose volume the potential had set, and HSE06 was run on the result. A gap lies between a cell's highest filled and lowest empty levels at Γ. The gap without tail states leaves about four orbitals per hundred atoms out of each band. The formation energy is from the elements' crystals, with no correction. The quench is many orders of magnitude faster than any real melt's, and the glass has no hydrogen or pores, so a deposited film may be denser or lighter. This composition may crystallise or unmix when it is really melted. In tests r²SCAN-D3 lowered the potential's resting cells by 20 to 75 meV/atom, so the potential's structures are approximate.", "check_against_measurements": "None of these values has been checked against measurements.", "atoms_in_the_cell": {"As": 22, "S": 32, "Se": 27}, "shows_crystalline_order": false, "formation_energy_ev_per_atom": 0.002, "r2scan_gap_ev": 1.24, "r2scan_gap_without_tail_states_ev": 1.844, "hse06_gap_ev": 1.798, "hse06_gap_without_tail_states_ev": 2.461, "relaxation": {"converged": true, "steps": 23, "energy_change_ev": -3.842, "largest_force_left_ev_per_angstrom": 0.035}, "structure_from_the_learned_potential": {"cubic_cell_side_angstrom": 13.283, "positions_angstrom": {"As": [[10.441, 1.01, 3.978], [2.818, 0.164, 13.238], [13.054, 9.391, 9.395], [1.915, 9.218, 6.321], [0.765, 9.015, 0.638], [12.404, 1.519, 7.19], [7.205, 7.143, 6.732], [3.26, 12.34, 6.433], [9.92, 11.266, 12.161], [11.669, 8.564, 3.479], [4.233, 0.621, 9.594], [12.489, 0.563, 12.868], [6.097, 1.177, 0.626], [7.731, 1.737, 6.164], [7.235, 8.978, 12.917], [7.547, 11.993, 4.697], [12.22, 4.557, 9.113], [10.45, 8.267, 6.897], [0.763, 2.768, 1.899], [3.911, 3.501, 0.094], [4.318, 10.318, 3.816], [2.399, 7.403, 3.337]], "S": [[12.49, 0.031, 9.0], [8.333, 9.096, 6.889], [4.363, 2.094, 1.823], [9.031, 12.689, 3.154], [13.212, 11.75, 12.31], [3.663, 5.483, 3.187], [1.389, 11.25, 7.186], [7.735, 11.173, 12.733], [4.27, 11.643, 9.472], [3.429, 4.54, 5.014], [6.513, 3.55, 6.836], [12.103, 8.515, 12.79], [11.43, 3.771, 11.123], [6.4, 0.573, 8.831], [0.911, 3.438, 9.154], [12.082, 3.647, 1.19], [4.965, 12.862, 12.755], [4.628, 6.777, 9.772], [0.182, 0.569, 1.67], [3.775, 8.8, 2.201], [10.863, 9.461, 8.932], [4.001, 4.837, 9.594], [3.266, 12.081, 2.791], [8.459, 5.307, 9.152], [10.864, 0.625, 10.096], [10.962, 3.136, 7.844], [9.496, 12.415, 10.16], [4.036, 9.028, 7.213], [10.117, 6.391, 4.912], [9.756, 9.33, 2.439], [2.487, 2.159, 12.185], [1.902, 5.424, 5.989]], "Se": [[2.246, 13.207, 4.385], [8.925, 2.848, 4.395], [12.76, 4.737, 12.622], [13.015, 7.557, 11.028], [8.155, 8.287, 10.815], [0.289, 2.674, 4.285], [1.011, 6.762, 1.469], [7.129, 3.499, 8.979], [2.983, 1.138, 7.578], [6.517, 10.676, 2.953], [0.013, 4.929, 4.829], [6.342, 11.634, 8.67], [4.859, 9.42, 12.125], [8.021, 6.597, 4.499], [4.103, 7.237, 11.899], [8.077, 5.982, 11.221], [10.763, 0.053, 6.174], [0.77, 7.781, 7.911], [10.353, 13.083, 0.383], [1.901, 12.142, 11.391], [5.99, 2.937, 12.262], [6.064, 0.631, 4.792], [13.15, 10.236, 2.523], [5.134, 7.876, 5.674], [1.963, 4.91, 10.475], [9.325, 7.707, 1.115], [11.387, 9.928, 5.429]]}}, "structure_relaxed_by_dft": {"cubic_cell_side_angstrom": 13.283, "positions_angstrom": {"As": [[10.251, 0.814, 4.166], [2.986, 0.243, 0.291], [13.163, 9.419, 9.488], [2.329, 9.211, 6.631], [0.952, 8.866, 0.452], [12.354, 1.234, 7.166], [7.568, 7.128, 5.991], [3.281, 12.448, 6.415], [9.867, 11.2, 11.922], [11.971, 8.281, 3.306], [4.023, 0.814, 9.581], [12.308, 0.683, 12.849], [6.315, 1.218, 0.705], [7.511, 1.775, 6.334], [7.161, 8.853, 12.171], [7.386, 11.984, 5.069], [12.144, 4.327, 9.208], [10.786, 8.18, 6.844], [0.048, 3.154, 1.765], [4.117, 3.606, 0.256], [4.258, 10.062, 3.931], [2.535, 7.249, 3.156]], "S": [[12.446, 0.125, 9.181], [8.629, 8.998, 6.478], [4.702, 2.199, 1.977], [8.852, 12.492, 3.418], [13.238, 11.926, 12.488], [4.177, 5.67, 3.4], [1.552, 11.181, 7.339], [7.809, 10.95, 12.801], [4.129, 11.833, 9.441], [3.259, 4.057, 4.346], [6.278, 3.677, 6.739], [12.136, 8.582, 12.897], [10.593, 3.933, 10.894], [6.304, 0.799, 9.312], [0.586, 3.079, 10.001], [11.186, 3.663, 1.091], [5.065, 12.938, 12.891], [4.25, 6.573, 9.825], [13.207, 0.891, 1.688], [4.049, 8.628, 2.164], [11.209, 9.824, 8.449], [3.75, 4.69, 10.265], [3.802, 12.105, 3.057], [8.778, 5.639, 8.301], [10.708, 0.664, 10.138], [11.061, 3.026, 7.688], [9.292, 12.498, 10.053], [4.525, 9.338, 7.514], [10.139, 6.199, 4.698], [10.059, 9.277, 2.508], [2.599, 2.231, 12.55], [2.111, 4.728, 5.868]], "Se": [[2.125, 12.804, 4.31], [8.875, 2.736, 4.609], [11.364, 5.044, 12.662], [12.776, 7.567, 11.045], [7.942, 8.904, 9.89], [12.784, 3.055, 4.134], [1.357, 6.556, 1.16], [7.024, 4.192, 8.715], [2.776, 1.233, 7.469], [6.595, 10.279, 3.512], [0.109, 5.162, 4.921], [6.318, 11.884, 8.896], [4.857, 9.508, 11.845], [8.365, 6.346, 3.485], [4.082, 7.353, 11.984], [9.116, 6.821, 10.08], [10.59, 13.107, 6.341], [1.044, 7.805, 8.145], [10.226, 12.949, 0.274], [1.978, 12.287, 11.685], [6.182, 3.064, 12.397], [5.878, 0.615, 4.923], [0.363, 9.906, 2.519], [5.222, 7.452, 6.577], [1.555, 4.809, 10.956], [9.13, 7.575, 1.558], [12.053, 9.538, 5.339]]}}, "run_times": ["a learned potential's quench at 0.5 K/ps in LAMMPS, 4 melts to a run, 4 runs (399 to 401 atoms): 7,121 to 7,995 s each on 4 vCPUs (AMD EPYC).", "a learned potential's quench of 6 small cells in LAMMPS (81 atoms): 331 s on 4 vCPUs (AMD EPYC).", "r²SCAN-D3 relaxation, 6 runs (81 to 82 atoms): 216 to 440 s each on 16 vCPUs (AMD EPYC, Intel Xeon).", "r²SCAN-D3 single point, 6 runs (81 to 82 atoms): 10 to 18 s each on 16 vCPUs (AMD EPYC).", "HSE06 single point, 6 runs (81 to 82 atoms): 22 to 48 s each on 16 vCPUs (AMD EPYC, Intel Xeon)."]}